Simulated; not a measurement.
{"formula": "MgS2O6F2", "space_group": "P-3", "property": "dielectric response", "method": {"name": "r²SCAN perturbation theory for the field, and r²SCAN+rVV10 finite displacements for the vibrations, at 0 K", "program": "dft", "known_error": "In our tests against measurements, in r²SCAN, electronic permittivities of main-group and closed-shell compounds were typically 4% too high (65 crystals), and static ones under 20 were 4% off (85, mostly measured at room temperature)."}, "notes": ["The indices and the reflectance, at normal incidence, hold well below the gap and above the vibrations, and the polarisability is by Clausius and Mossotti's relation. A single permittivity is a mean over directions, and the single index and the reflectance follow from the mean electronic permittivity. The principal indices are listed lowest first, and the birefringence is their spread.", "Tensors have x along a and y in the plane of a and b, and a Born tensor is that of the atom at its site's listed position, with a row for each direction of the field.", "The listed frequencies are harmonic, at Γ and transverse, with each degenerate set given once. Stability away from Γ wasn't calculated.", "The remaining notes are on the crystal's structure and ground state.", "The gap in r²SCAN+rVV10 is typically 20 to 30% too narrow, by our tests."], "structure": {"cell": {"a": 5.038, "c": 6.515}, "sites": [["Mg", "1a", 0, 0, 0], ["S", "2d", "1/3", "2/3", 0.2345], ["O", "6g", 0.0851, 0.3654, 0.1827], ["F", "2d", "1/3", "2/3", 0.4734]], "relaxed_in": "r²SCAN+rVV10", "starting_structure": "a guess, made by putting other elements into another crystal's structure, and relaxing or resizing it with learned potentials"}, "values": {"static_permittivity": 3.74, "electronic_permittivity": 2.14, "ionic_permittivity": 1.6, "refractive_index": 1.46, "principal_refractive_indices": [1.432, 1.478, 1.478], "birefringence": 0.047, "reflectance_below_the_gap": 0.035, "electronic_polarisability_Å3_per_formula_unit": 9.42, "static_permittivity_tensor": [[3.93, 0, 0], [0, 3.93, 0], [0, 0, 3.35]], "electronic_permittivity_tensor": [[2.19, 0, 0], [0, 2.19, 0], [0, 0, 2.05]], "born_charges_e": [{"site": "Mg", "mean": 2.32, "tensor": [[2.47, 0.32, 0], [-0.32, 2.47, 0], [0, 0, 2.02]]}, {"site": "S", "mean": 3.39, "tensor": [[3.5, -0.16, 0], [0.16, 3.5, 0], [0, 0, 3.17]]}, {"site": "O", "mean": -1.25, "tensor": [[-0.97, -0.23, -0.04], [-0.23, -1.9, -0.35], [-0.06, -0.38, -0.88]]}, {"site": "F", "mean": -0.8, "tensor": [[-0.43, 0, 0], [0, -0.43, 0], [0, 0, -1.54]]}], "infrared_active_frequencies_cm-1": [129, 174, 308, 367, 424, 549, 612, 808, 1114, 1280], "permittivity_that_each_adds": [0.1, 0.05, 0.71, 0.18, 0.1, 0.07, 0.05, 0.1, 0.04, 0.21], "other_optical_frequencies_cm-1": [97, 147, 161, 234, 429, 561, 601, 844, 1138, 1270], "highest_polar_longitudinal_frequency_cm-1": 1371}, "ground_state": {"method": "r²SCAN+rVV10", "program": "dft", "energy_above_hull_meV_per_atom": 0, "magnetic_order": "none"}, "notes_on_the_results": {"notes": ["Of the 1.60 that the ions add to the mean permittivity, 0.71 comes from the vibration at 308 cm⁻¹ (kinetic energy 75% Mg and 14% F), 0.21 from that at 1280 cm⁻¹ (57% O and 43% S) and 0.18 from that at 367 cm⁻¹ (80% Mg and 11% O). The polar vibrations' mean frequency, weighted by what each adds and taken over inverse squares, is 303 cm⁻¹.", "The lowest optical vibration's kinetic energy is 65% O, 19% F and 15% S, and the highest one's 57% O and 43% S.", "The structure's symmetry forbids piezoelectricity."]}, "run_times": {"this_property": ["r²SCAN+rVV10 finite-difference Γ-point phonons with their ground state (11 atoms, 81 k-points): 29 s on 16 vCPUs (AMD EPYC).", "r²SCAN DFPT permittivity and Born charges with their ground state (11 atoms, 81 k-points, further k-points of its own for the field's response): 8 s on 16 vCPUs (AMD EPYC).", "Together these used 9.9 vCPU-minutes."]}}